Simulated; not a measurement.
{"property": "segregation of a dopant, solute or vacancy to a planar fault", "host": "RuAl", "host_structure": "B2", "fault": "top of the slip by [0 0 1] on (1 1 0)", "guest": "Mo on a site of Al", "series": ["Guests on sites of Al at the top of the slip by [0 0 1] on (1 1 0) in B2 RuAl"], "definition": "A segregation energy is that of the cell with the guest at a site, less that with it at the reference, 9.5 Å from the fault's middle. A negative one means that the fault binds the guest. The crystal has slipped by 0.50 of the vector, where its energy is highest, so a negative one lowers the barrier to slip.", "method": "r²SCAN, with plane waves and PAW, in a fixed periodic cell of 120 sites, in which the faults lie 21 Å apart and the guest 8.4 Å from its images. The learned potential PET-MAD, which knows no charge, relaxed 15 starts, with the guest or its neighbours pushed off each site. r²SCAN relaxed every atom, from each ideal site, keeping each start's symmetry, with each atomic plane's centre held sideways. The plane waves faded out smoothly about a cutoff of 450 eV, with Gaussian smearing of 0.2 eV, and energies are taken to zero width. It was relaxed on 3×3×1 k-points, and its energy is on 9×8×3. The DFT code's search for lower electronic states ran on each final structure, on the coarser mesh, and included magnetic ones. PBEsol and RPBE repeated the main sites as single points on r²SCAN's structures, at 360 and 360 eV. The structures were scaled by 0.998 for PBEsol and 1.013 for RPBE, which brings the pure host to that functional's own volume. There is no spin–orbit coupling, and no vibration or temperature. Neighbours are listed out to 3.15 Å, or to 1.22 times the nearest one's distance if that is more.", "known_errors": "These segregation energies haven't been checked against measurements. Wider or longer cells, or denser k-meshes, moved the energies of ten substitutional solutes in nonmagnetic elemental metals by 0.005 eV (5%) on average, and at most by 0.02. Larger cells weren't tried in compounds. A search with three times the starts and no symmetry changed one of 13 cases drawn at random, none of them an interstitial, by over 0.01 eV. That was Ni in TiN, by 0.06, which can leave its site in several directions. A metal's expansion is an estimate, corrected by the finer mesh's stress and a guessed stiffness, and can differ by 0.05 Å from its relaxed structure's.", "doubts": ["Some of these results are doubtful; see the notes after them."], "segregation_energy_on_the_site_nearest_the_fault's_middle_eV": {"r2SCAN": 1.009, "PBEsol": 0.787, "RPBE": 0.754}, "agreement": "The methods agree on the sign. They span 0.255, or 30% of their mean size.", "lowest_site_near_the_fault": {"height_ang": -5.3, "segregation_energy_eV": {"r2SCAN": 0.012, "PBEsol": 0.011, "RPBE": 0.016}}, "sites": [{"height_ang": -1.22, "segregation_energy_eV": {"r2SCAN": 1.009, "PBEsol": 0.787, "RPBE": 0.754}, "r2SCAN": {"without_the_guest": {"neighbours_ang": "1 Ru at 2.441, 2 Ru at 2.470, 4 Ru at 2.602, 2 Al at 2.848, 2 Al at 2.983", "bader_charge_e": 1.98, "moment_muB": -0.01}, "neighbours_ang": "1 Ru at 2.453, 2 Ru at 2.468, 4 Ru at 2.595, 2 Al at 2.906, 2 Al at 3.018", "move_off_the_site_ang": 0.01, "bader_charge_e": 0.78, "moment_muB": -0.04, "segregation_on_the_coarser_mesh_eV": 1.028}}, {"height_ang": -3.13, "segregation_energy_eV": {"r2SCAN": 0.264, "PBEsol": 0.188, "RPBE": 0.177}, "r2SCAN": {"without_the_guest": {"neighbours_ang": "4 Ru at 2.584, 2 Ru at 2.595, 2 Ru at 2.675, 2 Al at 2.848, 2 Al at 2.983, 2 Al at 3.021", "bader_charge_e": 2.11, "moment_muB": -0.0}, "neighbours_ang": "2 Ru at 2.556, 4 Ru at 2.585, 2 Ru at 2.726, 2 Al at 2.911, 3 Al at 3.004, 1 Al at 3.008", "move_off_the_site_ang": 0.07, "bader_charge_e": 0.9, "moment_muB": -0.02, "segregation_on_the_coarser_mesh_eV": 0.241}}, {"height_ang": -5.3, "segregation_energy_eV": {"r2SCAN": 0.012, "PBEsol": 0.011, "RPBE": 0.016}, "r2SCAN": {"without_the_guest": {"neighbours_ang": "4 Ru at 2.580, 4 Ru at 2.584, 2 Al at 2.957, 2 Al at 2.983, 2 Al at 3.021", "bader_charge_e": 2.12, "moment_muB": 0.0}, "neighbours_ang": "2 Ru at 2.567, 4 Ru at 2.587, 2 Ru at 2.627, 2 Al at 2.966, 2 Al at 2.994, 2 Al at 3.057", "move_off_the_site_ang": 0.04, "bader_charge_e": 0.91, "moment_muB": -0.0, "segregation_on_the_coarser_mesh_eV": -0.031}}, {"height_ang": -7.37, "segregation_energy_eV": {"r2SCAN": -0.058}, "r2SCAN": {"without_the_guest": {"neighbours_ang": "6 Ru at 2.585, 2 Ru at 2.592, 2 Al at 2.957, 2 Al at 2.983, 2 Al at 3.002", "bader_charge_e": 2.11, "moment_muB": 0.0}, "neighbours_ang": "6 Ru at 2.592, 2 Ru at 2.607, 2 Al at 2.984, 2 Al at 2.996, 2 Al at 3.018", "move_off_the_site_ang": 0.0, "bader_charge_e": 0.9, "moment_muB": 0.0, "segregation_on_the_coarser_mesh_eV": -0.092}}, {"height_ang": -9.51, "role": "the reference", "stands_at_eV": 0.0, "r2SCAN": {"without_the_guest": {"neighbours_ang": "8 Ru at 2.582, 2 Al at 2.969, 2 Al at 2.983, 2 Al at 3.002", "bader_charge_e": 2.12, "moment_muB": -0.0}, "neighbours_ang": "6 Ru at 2.591, 2 Ru at 2.598, 4 Al at 2.995, 2 Al at 3.016", "move_off_the_site_ang": 0.01, "bader_charge_e": 0.9, "moment_muB": 0.0}}], "clean_fault_r2SCAN": {"energy_mJ_per_m2": 1130, "expansion_along_the_normal_ang": 0.31, "volume_for_each_site_ang3": 13.47}, "perfect_crystal_r2SCAN": {"space_group": "Pm-3m (221)", "unstrained_cell_to_which_the_indices_refer": {"a_ang": 2.983, "b_ang": 2.983, "c_ang": 2.983, "alpha": 90.0, "beta": 90.0, "gamma": 90.0}, "bulk_modulus_at_fixed_shape_and_sites_GPa": 220}, "structures_r2SCAN": {"about": "The atoms are those nearest the guest, in Å from it, with z along the fault's normal.", "cell_ang": [[0.0, 8.438, 0.0], [-8.95, 0.0, 0.0], [-1.492, 0.0, 21.407]], "at_a_height_of_-1.22_ang": ["Mo 0.000 0.000 0.000", "Ru 0.002 0.000 2.453", "Ru 1.489 0.000 -1.967", "Ru -1.489 0.000 -1.969", "Ru 1.496 2.101 0.283", "Ru 1.496 -2.101 0.283", "Ru -1.496 2.103 0.278", "Ru -1.496 -2.103 0.278", "Al 0.001 2.152 -1.954", "Al 0.001 -2.152 -1.954", "Al -3.017 0.000 0.000", "Al 3.020 0.000 0.000", "Al -1.514 2.131 2.741", "Al -1.514 -2.131 2.741", "Al 1.517 2.132 2.743", "Al 1.517 -2.133 2.743", "Ru 2.979 0.000 2.437", "Ru -2.981 0.000 2.437", "Al 0.002 0.000 -4.115", "Al 3.003 2.119 -1.937", "Al 3.003 -2.119 -1.937", "Al -3.002 2.118 -1.939", "Al -3.002 -2.118 -1.939", "Al 0.000 4.219 -0.004"], "at_the_reference": ["Mo 0.000 0.000 0.000", "Ru 1.501 0.000 2.110", "Ru -1.499 2.113 0.010", "Ru -1.503 0.000 2.110", "Ru -1.499 -2.113 0.010", "Ru 1.499 2.113 0.009", "Ru 1.499 -2.113 0.009", "Ru -1.497 0.000 -2.122", "Ru 1.498 0.000 -2.124", "Al 0.000 2.127 -2.108", "Al 0.000 -2.127 -2.108", "Al 2.995 0.000 -0.010", "Al -2.996 0.000 -0.012", "Al 0.000 2.123 2.142", "Al 0.000 -2.123 2.142", "Al -0.001 0.000 4.214", "Al -0.001 4.219 -0.011", "Al 2.993 2.114 -2.102", "Al 2.993 -2.114 -2.102", "Al -2.993 2.113 -2.102", "Al -2.993 -2.113 -2.102", "Al 2.992 2.115 2.138", "Al 2.992 -2.115 2.138", "Al -2.993 2.116 2.138", "Al -2.993 -2.116 2.138", "Al -0.001 0.000 -4.247"]}, "notes_on_the_results": {"doubts": ["The two farthest sites differ by 0.058 eV, or 6% of the largest energy near the fault, so the reference is that uncertain.", "r²SCAN gave the host's atoms moments of up to 0.39 μB, though it isn't a magnet, and magnetised the fault even without a guest. It tends to overstate metals' magnetism.", "This is the straight path's top. Without a guest, a path that relaxes sideways is 9% lower in r²SCAN."]}, "run_times": ["r²SCAN relaxation of the perfect crystal, in the DFT code (2 atoms): 15 s on 8 vCPUs (AMD EPYC).", "r²SCAN single points of the perfect crystal, in the DFT code (20 atoms): 61 s on 8 vCPUs (AMD EPYC).", "r²SCAN relaxations and single points along a slip, in the DFT code (20 atoms): 681 s on 16 vCPUs (AMD EPYC).", "a search of a guest's sites and forms on the learned potential PET-MAD (120 atoms): 36 s on 16 vCPUs (Intel Xeon).", "r²SCAN runs of the wide cell without a guest, in the DFT code, 2 runs (120 atoms): 232 to 501 s each on 16 vCPUs (AMD EPYC 9755, Intel Xeon).", "r²SCAN relaxation and single point of a guest at one site, in the DFT code, 5 runs (120 atoms): 2,180 to 4,875 s each on 32 vCPUs (AMD EPYC, AMD EPYC 9755, Intel Xeon).", "PBEsol search for the perfect crystal's volume, in the DFT code (2 atoms): 6 s on 8 vCPUs (AMD EPYC).", "PBEsol single points on r²SCAN's structures, in the DFT code, 4 runs (120 atoms): 377 to 691 s each on 32 vCPUs (AMD EPYC 9755).", "RPBE search for the perfect crystal's volume, in the DFT code (2 atoms): 9 s on 8 vCPUs (AMD EPYC).", "RPBE single points on r²SCAN's structures, in the DFT code, 4 runs (120 atoms): 576 to 792 s each on 32 vCPUs (AMD EPYC 9755)."]}